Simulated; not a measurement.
{"series": "Pairs of Al on a site of Si with a defect on a site of C in 4H-SiC, at the charge 0", "what_changes": "the partner", "about": "These values are gathered from the members' own records, and the series may have further members that aren't given here. A pair of members is compared in the methods that have both. The methods disagree on it if two put it in opposite orders, each by more than any stated margin, and it's otherwise too close to tell if one is within that margin. Signs are counted likewise. A percentage is null where the mean size is within the margin. Agreement between methods doesn't show that they're right.", "quantities": [{"quantity": "the relaxation volume, in Å³", "methods_and_checks": ["Plane-wave PAW DFT, from supercells' stresses, with each method on its own lattice. Against measurements, and as a share of their mean size, HSE06 missed the volumes of 12 dopants in Si, Ge, GaAs and diamond by 20% on average, the pressure shifts of 16 levels in Si, Ge, GaAs and InP by 19%, and the traceless dipoles of 6 defects in Si and diamond by 26%, with every clear sign right. Most of those levels' shifts are largely the band's own. No other host was checked, and so no oxide or nitride."], "members": [{"member": "B on a site of C", "HSE06": 8.2, "DD-r²SCAN": 8.3, "r²SCAN": 8.1}, {"member": "Cl on a site of C", "HSE06": 14.5, "DD-r²SCAN": 14.6, "r²SCAN": 14.7}, {"member": "F on a site of C", "HSE06": 7.0, "DD-r²SCAN": 7.0, "r²SCAN": 7.3}, {"member": "N on a site of C", "HSE06": 0.5, "DD-r²SCAN": 0.4, "r²SCAN": 0.5}, {"member": "O on a site of C", "HSE06": 4.3, "DD-r²SCAN": 4.4, "r²SCAN": 4.3}, {"member": "P on a site of C", "HSE06": 14.6, "DD-r²SCAN": 14.7, "r²SCAN": 14.8}, {"member": "Si on a site of C", "HSE06": 17.0, "DD-r²SCAN": 17.0, "r²SCAN": 17.2}, {"member": "a vacancy of C", "HSE06": 1.4, "DD-r²SCAN": 1.6, "r²SCAN": 1.6}], "agreement": {"margin": 0.7, "all methods": {"on_each_member's_sign": {"agree": 7, "disagree": 0, "too_close_to_tell": 1}, "on_each_pair's_order": {"agree": 27, "disagree": 0, "too_close_to_tell": 1}}, "DD-r²SCAN against HSE06": {"on_each_member's_sign": {"agree": 7, "disagree": 0, "too_close_to_tell": 1}, "on_each_pair's_order": {"agree": 27, "disagree": 0, "too_close_to_tell": 1}, "mean_difference": 0.0625, "mean_absolute_difference_as_percent_of_the_mean_size": 1.0, "mean_absolute_difference_in_changes_between_members_as_percent_of_their_mean_size": 1.4}, "r²SCAN against HSE06": {"on_each_member's_sign": {"agree": 7, "disagree": 0, "too_close_to_tell": 1}, "on_each_pair's_order": {"agree": 27, "disagree": 0, "too_close_to_tell": 1}, "mean_difference": 0.125, "mean_absolute_difference_as_percent_of_the_mean_size": 1.8, "mean_absolute_difference_in_changes_between_members_as_percent_of_their_mean_size": 2.1}}}]}